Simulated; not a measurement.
{"material": "amorphous Si₄₆Al₃₇Y₁₇ oxynitride with 7% N", "family": "silicate, aluminate and oxynitride glasses", "design": {"Al": 37, "Mg": 0, "Sr": 0, "La": 0, "Y": 17, "Sc": 0, "Ta": 0, "Ti": 0, "nitrogen": 7}, "nominal_atomic_percent": {"Si": 17.22, "Al": 13.85, "Y": 6.36, "O": 58.19, "N": 4.38}, "method": "One small cell of this glass, which a learned potential quenched from the melt. r²SCAN in the DFT code relaxed the atoms without spin, in a cell whose volume the potential had set, and HSE06 was run on the result. A gap lies between a cell's highest filled and lowest empty levels at Γ, so tail and defect states count. The formation energy is from the elements' crystals and O₂ and N₂ molecules, with no correction. The quench is many orders of magnitude faster than any real melt's, and the glass has no hydrogen or pores, so a deposited film may be denser or lighter. This composition may crystallise, unmix or lose nitrogen when it is really melted.", "check_against_measurements": "None of these values has been checked against measurements.", "atoms_in_the_cell": {"Al": 11, "N": 4, "O": 46, "Si": 14, "Y": 5}, "shows_crystalline_order": false, "formation_energy_ev_per_atom": -2.993, "r2scan_gap_ev": 4.731, "hse06_gap_ev": 5.697, "relaxation": {"converged": true, "steps": 6, "energy_change_ev": -0.063, "largest_force_left_ev_per_angstrom": 0.041}, "structure_from_the_learned_potential": {"cubic_cell_side_angstrom": 10.161, "positions_angstrom": {"Al": [[8.064, 7.993, 10.116], [9.603, 1.197, 4.099], [1.477, 5.997, 5.886], [7.133, 0.611, 5.836], [6.428, 0.971, 8.758], [1.557, 5.935, 8.714], [7.231, 0.342, 1.718], [3.88, 6.374, 0.609], [4.676, 1.772, 2.176], [9.299, 9.066, 2.631], [6.715, 3.653, 7.048]], "N": [[8.663, 6.475, 0.899], [5.93, 3.032, 1.483], [8.445, 3.67, 0.116], [6.187, 2.832, 8.685]], "O": [[3.792, 2.375, 6.485], [0.788, 4.6, 5.165], [9.433, 8.898, 9.289], [9.787, 5.06, 2.872], [6.401, 2.454, 5.713], [3.099, 6.015, 4.81], [1.614, 10.118, 9.673], [4.268, 8.082, 0.335], [5.205, 0.342, 5.807], [0.273, 9.724, 4.009], [7.304, 1.203, 0.166], [4.714, 4.699, 3.263], [1.025, 7.577, 5.291], [6.586, 8.201, 9.232], [1.436, 9.954, 6.397], [2.114, 4.373, 2.903], [3.328, 6.679, 2.286], [2.991, 5.302, 9.726], [7.844, 8.903, 1.456], [0.307, 2.553, 3.59], [5.847, 7.414, 4.453], [4.947, 0.107, 9.065], [1.452, 7.467, 9.523], [2.847, 2.012, 8.905], [0.879, 2.355, 0.545], [7.542, 9.304, 4.926], [3.217, 1.338, 1.313], [7.43, 0.304, 7.556], [4.282, 8.246, 7.768], [5.436, 5.606, 0.865], [2.638, 5.677, 7.268], [5.433, 4.865, 6.98], [5.58, 0.219, 2.258], [0.443, 8.773, 1.509], [0.289, 4.736, 9.51], [8.253, 4.372, 6.755], [8.848, 1.216, 5.648], [7.967, 6.911, 6.084], [2.951, 9.167, 4.346], [8.245, 6.109, 8.63], [9.89, 2.189, 8.407], [8.502, 7.397, 3.486], [0.196, 6.092, 7.263], [4.383, 2.06, 3.856], [7.19, 5.18, 2.827], [8.576, 0.649, 2.781]], "Si": [[6.918, 2.882, 0.093], [8.757, 5.852, 7.07], [5.841, 4.631, 2.089], [2.175, 1.43, 0.106], [8.549, 5.994, 2.505], [7.428, 7.731, 4.777], [8.863, 5.297, 9.918], [4.853, 1.906, 5.353], [9.989, 3.073, 9.711], [1.461, 9.068, 4.978], [0.677, 4.092, 3.667], [0.726, 8.759, 10.103], [3.26, 5.404, 3.327], [5.05, 8.613, 9.174]], "Y": [[3.376, 0.314, 7.373], [4.587, 6.65, 6.279], [3.911, 3.856, 8.258], [4.457, 8.613, 2.982], [9.66, 0.328, 7.515]]}}, "structure_relaxed_by_dft": {"cubic_cell_side_angstrom": 10.161, "positions_angstrom": {"Al": [[8.063, 7.963, 10.103], [9.613, 1.2, 4.089], [1.473, 5.992, 5.889], [7.149, 0.596, 5.841], [6.435, 0.974, 8.747], [1.571, 5.942, 8.721], [7.224, 0.329, 1.715], [3.866, 6.39, 0.606], [4.665, 1.786, 2.179], [9.29, 9.069, 2.633], [6.732, 3.654, 7.034]], "N": [[8.682, 6.47, 0.911], [5.898, 3.057, 1.463], [8.432, 3.679, 0.107], [6.195, 2.829, 8.671]], "O": [[3.819, 2.354, 6.488], [0.776, 4.588, 5.186], [9.428, 8.895, 9.293], [9.774, 5.041, 2.904], [6.421, 2.44, 5.72], [3.087, 6.037, 4.808], [1.587, 10.12, 9.678], [4.265, 8.102, 0.341], [5.23, 0.334, 5.797], [0.272, 9.72, 4.002], [7.289, 1.213, 0.168], [4.704, 4.715, 3.255], [1.014, 7.573, 5.283], [6.583, 8.206, 9.23], [1.443, 9.956, 6.376], [2.107, 4.385, 2.92], [3.32, 6.686, 2.283], [2.998, 5.301, 9.722], [7.843, 8.896, 1.443], [0.339, 2.541, 3.572], [5.851, 7.417, 4.453], [4.951, 0.104, 9.054], [1.461, 7.474, 9.533], [2.829, 1.996, 8.899], [0.881, 2.373, 0.548], [7.572, 9.285, 4.943], [3.21, 1.341, 1.307], [7.447, 0.294, 7.559], [4.272, 8.228, 7.78], [5.44, 5.646, 0.869], [2.63, 5.662, 7.268], [5.437, 4.86, 6.983], [5.57, 0.227, 2.252], [0.442, 8.766, 1.524], [0.28, 4.738, 9.496], [8.278, 4.37, 6.784], [8.857, 1.211, 5.641], [7.962, 6.89, 6.08], [2.946, 9.152, 4.328], [8.25, 6.134, 8.649], [9.889, 2.207, 8.401], [8.502, 7.386, 3.485], [0.195, 6.126, 7.271], [4.407, 2.082, 3.865], [7.186, 5.173, 2.82], [8.559, 0.639, 2.79]], "Si": [[6.905, 2.879, 0.09], [8.764, 5.856, 7.087], [5.827, 4.656, 2.084], [2.159, 1.429, 0.109], [8.552, 5.977, 2.515], [7.434, 7.721, 4.778], [8.869, 5.301, 9.922], [4.884, 1.895, 5.354], [9.981, 3.08, 9.709], [1.455, 9.06, 4.965], [0.681, 4.083, 3.686], [0.71, 8.757, 10.112], [3.253, 5.422, 3.333], [5.048, 8.617, 9.171]], "Y": [[3.374, 0.325, 7.369], [4.592, 6.639, 6.271], [3.911, 3.838, 8.251], [4.434, 8.599, 2.966], [9.675, 0.34, 7.516]]}}, "run_times": ["a learned potential's quench at 7 K/ps in LAMMPS, 4 melts to a run, 4 runs (398 to 403 atoms): 4,753 to 4,871 s each on 4 vCPUs (AMD EPYC).", "a learned potential's quench of 6 small cells in LAMMPS (80 atoms): 260 s on 4 vCPUs (AMD EPYC).", "r²SCAN relaxation, 6 runs (78 to 83 atoms): 19 to 54 s each on 16 vCPUs (AMD EPYC).", "r²SCAN single point, 6 runs (78 to 83 atoms): 6 to 11 s each on 16 vCPUs (AMD EPYC).", "HSE06 single point, 6 runs (78 to 83 atoms): 14 to 37 s each on 16 vCPUs (AMD EPYC, Intel Xeon)."]}